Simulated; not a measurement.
{"formula": "Mg3Ga8", "space_group": "Immm", "property": "orbital make-up of the electronic states", "method": {"name": "r²SCAN, with Löwdin's projections of the states", "program": "our DFT code", "known_error": "In our tests on 61 crystals, our DFT code and VASP agreed within 0.05 eV on a centre and 1 point on a share nine times in ten, but another choice of orbitals often changes a share by 10 to 60% of itself, and typically moves a centre by 0.1 eV, or by 0.3 for an early metal's d and 0.7 for a metal's p."}, "notes": ["Our DFT code projects the states on free atoms' orbitals, made orthogonal by Löwdin's method, and our own script averages over energy, so counts and shares are approximate.", "A shell's centre is the mean energy of the middle 80% of its filled states, over all its element's atoms, and its marks are the means around their 10% and 90% points. Its count includes its share of the bonds, so a formally empty shell has one too.", "Energies are from the Fermi level, and states are counted down to −17 eV. A shell may have gaps between its marks, so its centre is a mean and needn't be a level. Weight in a distant band can pull a mark far out, and the centre too.", "Densities of states are of both spins, and are converged to about 5%, except beside narrow peaks and in dips. Those at the Fermi level are averaged over about 0.1 eV, so beside a steep edge they take in its tail.", "The rest of the states lies in shells that aren't named, such as most elements' outer s, or in no orbital, as between the atoms. Most metals' empty p shells aren't projected on, so their neighbours' counts and shares take in part of that weight."], "structure": {"cell": {"a": 3.989, "b": 4.136, "c": 25.892}, "sites": [["Mg", "2a", 0, 0, 0], ["Mg", "4j", 0.5, 0, 0.3684], ["Ga", "4i", 0, 0, 0.2528], ["Ga", "4i", 0, 0, 0.4539], ["Ga", "4j", 0.5, 0, 0.0945], ["Ga", "4j", 0.5, 0, 0.188]], "relaxed_in": "r²SCAN", "starting_structure": "a guess, made by putting other elements into another crystal's structure, and relaxing or resizing it with learned potentials"}, "values": {"filled_shells": {"Ga 4s": {"electrons_per_atom": 1.1, "centre_eV": -7.0, "lower_mark_eV": -10.4, "upper_mark_eV": -2.3}, "Ga 4p": {"electrons_per_atom": 2.5, "centre_eV": -3.74, "lower_mark_eV": -8.6, "upper_mark_eV": -0.9}}, "states_at_the_fermi_level_per_eV_per_atom": 0.3, "mean_states_per_eV_per_atom_in_ranges_from_the_fermi_level": {"−1.5 to 0 eV": 0.29, "−0.3 to 0 eV": 0.29, "0 to 0.3 eV": 0.28, "0 to 1.5 eV": 0.34}, "shares_at_the_fermi_level_percent": {"Ga 4p": 62, "Ga 4s": 16, "the rest": 22}, "states_at_the_fermi_level_per_eV_per_atom_of_its_element": {"Ga 4s": 0.068, "Ga 4p": 0.26}}, "ground_state": {"method": "r²SCAN", "program": "our DFT code", "energy_above_hull_meV_per_atom": 94, "magnetic_order": "none"}, "notes_on_the_results": {"notes": ["Within 1.5 eV of the Fermi level the density of states, per eV and atom and averaged over about 0.1 eV, is highest (0.40) at +1.10 eV. Within 1.5 eV of the Fermi level it is lowest (0.25) at −0.35 eV."]}, "run_times": {"this_property": ["Our DFT code, r²SCAN single point with density of states (11 atoms, 9×9×9 k-mesh, 17×17×17 k-mesh for the density of states): 76 s on 16 vCPUs (Intel Xeon)."]}}